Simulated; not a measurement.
{"material": "P4/nmm BiOI(001) on F-43m SiGe(110)", "family": "junctions of semiconductors and insulators", "design": {"substrate": "SiGe", "film": "BiOI", "fit": 1}, "method": "One abrupt interface between two stoichiometric slabs in vacuum, at 0 K, with the film strained to the substrate. Indices are on the axes of each space group's standard setting. Each crystal was relaxed beforehand in r²SCAN+rVV10 in VASP. The learned potential PET-MAD ranked its faces and endings, and with D3 chose the arrangement, and but for magnetic metals and some other magnets set the film's thinning and inner displacements and each slab's far face, which DFT holds as they are. r²SCAN+rVV10 in our DFT code (PAW, 480 eV, dipole correction) relaxed up to 6 Å on each side of the interface, and the same atoms of each slab alone, for up to three pairs of endings. The values are those of the pair with the highest work of separation less the cost of its two cuts, which is the potential's less what the bare slabs gain in DFT. Band edges are those of the unstrained bulk crystals in HSE06, plus any spin–orbit shift, lined up by the atoms' potentials in each slab's middle, and followed to the interface along any field there. The spin–orbit shifts of BiOI are HSE06's own, on that build. They're how far the whole zone's edges move, against the mean potential, when the coupling is turned on. The spin–orbit shifts of SiGe are from r²SCAN in VASP. A bare slab's levels follow its field only until a band edge reaches the Fermi level, but the dipole follows it all the way, as the joined cell's levels do.", "check_against_measurements": {"summary": "The valence offsets were compared with published measurements on 103 pairs, whatever face was measured, and the conduction offsets on 40, many of them derived from measured gaps. They were 0.91 and 0.93 eV off (root mean square). Half of the valence offsets were within 0.38 eV, but 19 missed by over 1 eV, and the worst by 3.9 eV. Sorted afterwards, those with a face that is said to be made neutral by a partly filled plane, or with a warning of a field, did no better than predicting no change, and those with a gap of over 6 eV were about 1.2 eV off. The work and the dipole are unchecked. About a fifth of the library was added after this comparison: most of its magnets, ordered alloys and semimetals, every crystal of over 24 atoms, and those with Pr, Nd or a noble gas.", "properties": {"valence offset": {"bar": "missed, with a mean error in a change of 0.92 eV, against a bar of 0.35 and 1.76 for predicting no change", "least_change_taken_as_resolved": "0.95 eV"}, "conduction offset": {"bar": "missed, with a mean error in a change of 0.70 eV, against a bar of 0.35 and 1.42 for predicting no change", "least_change_taken_as_resolved": "0.95 eV"}}}, "known_limit": "Our DFT code often warns that a k-mesh, which is shifted off Γ, lacks the crystal's symmetry. For 107 bulk crystals with that warning, the HSE06 gaps were within 0.1 eV of VASP's. Its effect on the slabs is untested.", "warnings": ["Nothing tests how far the two crystals would react in time, or whether this interface could be grown. Other faces, endings or oxygen contents can give very different values."], "caution": "Some of these results are doubtful; see the notes after them.", "substrate": {"formula": "SiGe", "space_group": "F-43m", "lattice_lengths_A": [5.53, 5.53, 5.53], "face": "(110)", "cells_in_the_ending": 1, "outer_planes_before_relaxing": "SiGe, SiGe at 2.0 Å", "on_the_relaxed_bare_face": "each element's outermost atom lies at a depth of 0.0 Å for Ge and 0.8 Å for Si", "hse06_gap_eV": 1.01, "r2scan_rvv10_gap_without_spin_orbit_coupling_eV": 0.72, "spin_orbit_coupling_included": true, "bare_ionisation_energy_eV": 5.11, "bare_electron_affinity_eV": 4.1}, "film": {"formula": "BiOI", "space_group": "P4/nmm", "lattice_lengths_A": [3.995, 3.995, 9.234], "face": "(001)", "cells_in_the_ending": 1, "outer_planes_before_relaxing": "I, Bi at 1.8 Å", "on_the_relaxed_bare_face": "each element's outermost atom lies at a depth of 0.0 Å for I, 1.9 Å for Bi and 3.1 Å for O", "note": "The lattice lengths are the unstrained crystal's, and the bare levels the strained film's.", "hse06_gap_eV": 1.89, "r2scan_rvv10_gap_without_spin_orbit_coupling_eV": 1.91, "spin_orbit_coupling_included": true, "bare_ionisation_energy_eV": 6.88, "bare_electron_affinity_eV": 4.99}, "fit": "4 cells of BiOI(001) on 3 of SiGe(110), with [110] along [001], in 64.9 Å² and 126 atoms; the film is strained by +3.8% and −2.1% in the plane and +0.9% along its normal", "values": {"valence_offset_eV": -1.92, "conduction_offset_eV": -1.04, "work_of_separation_J_per_m2": 0.19, "shortest_distance_across_A": 3.54, "interface_dipole_eV": -0.11, "alignment": "a broken gap (type III), with the lower conduction edge in BiOI and the higher valence edge in SiGe"}, "standard_errors": {}, "definitions": {"valence_offset_eV": "The film's valence edge less the substrate's.", "conduction_offset_eV": "The film's conduction edge less the substrate's.", "work_of_separation_J_per_m2": "The energy to part the interface into two relaxed slabs, with the film still strained.", "shortest_distance_across_A": "The shortest distance between an atom of the substrate and one of the film.", "interface_dipole_eV": "How far joining raises the film's levels against the substrate's, from where a common vacuum level puts them."}, "search": ["the learned potential PET-MAD, with D3's dispersion, relaxed 32 placings, and has a work of separation of 0.29 J/m² for this one", "SiGe ends, before relaxing and in one cell of its face, in SiGe, SiGe at 2.0 Å", "BiOI ends, before relaxing and in one cell of its face, in I, Bi at 1.8 Å", "the far face of SiGe, away from the interface, is capped with hydrogen, which the count of atoms includes"], "other_endings": [], "bonding": "shortest distance across 3.54 Å (I–Ge, the film's atom first); contacts within 1.17 times their covalent radii and 0.7 Å of both atoms' shortest: none", "structure": {"cell_A": [[0.0, 5.53, 0.0], [-11.732, 0.0, 0.0], [0.0, 0.0, 56.0]], "symbols": "Ge Si Ge Si Ge Si Ge Si Ge Si Ge Si Ge Si Ge Si Ge Si Ge Si Ge Si Ge Si H H Ge Si Ge Si Ge Si Ge Si Ge Si Ge Si Ge Si Ge Si Ge Si Ge Si Ge Si Ge Si H H Ge Si Ge Si Ge Si Ge Si Ge Si Ge Si Ge Si Ge Si Ge Si Ge Si Ge Si Ge Si H H I Bi O O Bi I I Bi O O Bi I I Bi O O Bi I I Bi O O Bi I I Bi O O Bi I I Bi O O Bi I I Bi O O Bi I I Bi O O Bi I", "substrate_atoms": 78, "positions_from_the_learned_potential_A": [[-5.86, 2.75, 8.47], [-3.9, 1.4, 8.45], [-7.81, 0.0, 10.39], [-5.86, 4.15, 10.39], [-5.86, 2.77, 12.34], [-7.82, 1.38, 12.34], [-7.82, 0.0, 14.3], [-5.87, 4.15, 14.3], [-5.87, 2.77, 16.25], [-7.82, 1.38, 16.25], [-7.82, 5.53, 18.21], [-5.87, 4.15, 18.21], [-5.87, 2.77, 20.16], [-7.82, 1.38, 20.16], [-7.82, 0.0, 22.12], [-5.87, 4.15, 22.12], [-5.87, 2.77, 24.07], [-7.82, 1.38, 24.07], [-7.82, 5.53, 26.05], [-5.88, 4.13, 26.04], [-5.91, 2.71, 27.98], [-7.83, 1.25, 28.12], [-7.83, 0.19, 30.36], [-5.95, 4.49, 29.55], [-5.86, 3.64, 7.22], [-3.9, 0.52, 7.25], [-1.95, 2.75, 8.47], [-11.72, 1.4, 8.45], [-3.9, 0.0, 10.39], [-1.95, 4.15, 10.39], [-1.95, 2.77, 12.34], [-3.91, 1.38, 12.34], [-3.91, 0.0, 14.3], [-1.96, 4.15, 14.3], [-1.96, 2.77, 16.25], [-3.91, 1.38, 16.25], [-3.91, 5.53, 18.21], [-1.96, 4.15, 18.21], [-1.96, 2.77, 20.16], [-3.91, 1.38, 20.16], [-3.91, 0.0, 22.12], [-1.96, 4.15, 22.12], [-1.96, 2.77, 24.07], [-3.91, 1.38, 24.07], [-3.92, 0.01, 26.03], [-1.96, 4.16, 26.05], [-1.96, 2.76, 27.99], [-3.93, 1.37, 28.02], [-3.95, 0.09, 30.05], [-1.97, 4.27, 29.88], [-1.95, 3.64, 7.22], [-11.72, 0.52, 7.25], [-9.77, 2.75, 8.47], [-7.81, 1.4, 8.45], [-11.72, 0.0, 10.39], [-9.77, 4.15, 10.39], [-9.77, 2.77, 12.34], [-11.73, 1.38, 12.34], [0.0, 0.0, 14.3], [-9.78, 4.15, 14.3], [-9.78, 2.77, 16.25], [0.0, 1.38, 16.25], [0.0, 5.53, 18.21], [-9.78, 4.15, 18.21], [-9.78, 2.77, 20.16], [0.0, 1.38, 20.16], [0.0, 0.0, 22.12], [-9.78, 4.15, 22.12], [-9.78, 2.77, 24.07], [0.0, 1.38, 24.07], [-11.73, 0.01, 26.03], [-9.77, 4.13, 26.04], [-9.75, 2.71, 27.98], [-0.0, 1.38, 28.02], [-11.71, 0.09, 30.04], [-9.71, 4.49, 29.54], [-9.77, 3.64, 7.22], [-7.81, 0.52, 7.25], [-7.85, 0.29, 48.78], [-4.93, 0.29, 46.94], [-6.39, 4.43, 45.73], [-6.39, 1.67, 45.73], [-7.86, 0.29, 44.53], [-4.92, 0.29, 42.69], [-7.86, 0.29, 39.47], [-4.92, 0.29, 37.63], [-6.39, 4.44, 36.4], [-6.38, 1.68, 36.4], [-7.86, 0.29, 35.19], [-4.89, 0.3, 33.39], [-1.98, 0.29, 48.78], [-10.79, 0.29, 46.94], [-0.53, 4.43, 45.73], [-0.52, 1.67, 45.73], [-2.0, 0.29, 44.53], [-10.78, 0.29, 42.69], [-1.99, 0.29, 39.47], [-10.79, 0.29, 37.63], [-0.55, 4.43, 36.38], [-0.55, 1.68, 36.38], [-1.99, 0.28, 35.28], [-10.81, 0.3, 33.38], [-10.78, 3.05, 48.78], [-7.86, 3.05, 46.94], [-9.32, 1.67, 45.73], [-9.32, 4.43, 45.73], [-10.79, 3.05, 44.53], [-7.85, 3.05, 42.69], [-10.79, 3.05, 39.47], [-7.85, 3.06, 37.63], [-9.33, 1.68, 36.41], [-9.32, 4.43, 36.4], [-10.73, 3.06, 35.23], [-7.85, 3.07, 33.32], [-4.92, 3.05, 48.78], [-1.99, 3.05, 46.94], [-3.46, 1.67, 45.73], [-3.46, 4.43, 45.73], [-4.93, 3.05, 44.53], [-1.99, 3.05, 42.69], [-4.92, 3.05, 39.47], [-1.99, 3.06, 37.63], [-3.43, 1.68, 36.39], [-3.42, 4.43, 36.38], [-4.99, 3.06, 35.23], [-1.97, 2.92, 32.07]], "relaxed_positions_A": [[-5.86, 2.75, 8.47], [-3.9, 1.4, 8.45], [-7.81, 0.0, 10.39], [-5.86, 4.15, 10.39], [-5.86, 2.77, 12.34], [-7.82, 1.38, 12.34], [-7.82, 0.0, 14.3], [-5.87, 4.15, 14.3], [-5.87, 2.77, 16.25], [-7.82, 1.38, 16.25], [-7.82, 5.53, 18.21], [-5.87, 4.15, 18.21], [-5.87, 2.77, 20.16], [-7.82, 1.38, 20.16], [-7.82, 0.0, 22.12], [-5.87, 4.15, 22.12], [-5.87, 2.77, 24.07], [-7.82, 1.38, 24.07], [-7.82, 5.55, 26.05], [-5.88, 4.15, 26.02], [-5.88, 2.74, 27.99], [-7.82, 1.33, 28.06], [-7.82, 0.22, 30.26], [-5.88, 4.58, 29.47], [-5.86, 3.64, 7.22], [-3.9, 0.52, 7.25], [-1.95, 2.75, 8.47], [-11.72, 1.4, 8.45], [-3.9, 0.0, 10.39], [-1.95, 4.15, 10.39], [-1.95, 2.77, 12.34], [-3.91, 1.38, 12.34], [-3.91, 0.0, 14.3], [-1.96, 4.15, 14.3], [-1.96, 2.77, 16.25], [-3.91, 1.38, 16.25], [-3.91, 5.53, 18.21], [-1.96, 4.15, 18.21], [-1.96, 2.77, 20.16], [-3.91, 1.38, 20.16], [-3.91, 0.0, 22.12], [-1.96, 4.15, 22.12], [-1.96, 2.77, 24.07], [-3.91, 1.38, 24.07], [-3.92, 0.01, 26.04], [-1.96, 4.16, 26.03], [-1.96, 2.7, 27.97], [-3.93, 1.35, 28.02], [-3.89, 0.2, 30.17], [-1.95, 4.57, 29.39], [-1.95, 3.64, 7.22], [-11.72, 0.52, 7.25], [-9.77, 2.75, 8.47], [-7.81, 1.4, 8.45], [-11.72, 0.0, 10.39], [-9.77, 4.15, 10.39], [-9.77, 2.77, 12.34], [-11.73, 1.38, 12.34], [0.0, 0.0, 14.3], [-9.78, 4.15, 14.3], [-9.78, 2.77, 16.25], [0.0, 1.38, 16.25], [0.0, 5.53, 18.21], [-9.78, 4.15, 18.21], [-9.78, 2.77, 20.16], [0.0, 1.38, 20.16], [0.0, 0.0, 22.12], [-9.78, 4.15, 22.12], [-9.78, 2.77, 24.07], [0.0, 1.38, 24.07], [-11.72, 0.01, 26.03], [-9.77, 4.15, 26.02], [-9.77, 2.74, 27.99], [0.01, 1.35, 28.02], [-11.75, 0.2, 30.17], [-9.77, 4.58, 29.46], [-9.77, 3.64, 7.22], [-7.81, 0.52, 7.25], [-7.85, 0.33, 48.9], [-4.92, 0.34, 47.05], [-6.39, 4.48, 45.85], [-6.39, 1.71, 45.85], [-7.86, 0.34, 44.64], [-4.92, 0.33, 42.8], [-7.85, 0.33, 39.58], [-4.92, 0.34, 37.74], [-6.39, 4.48, 36.55], [-6.38, 1.73, 36.55], [-7.85, 0.33, 35.33], [-4.96, 0.34, 33.55], [-1.98, 0.33, 48.9], [-10.79, 0.34, 47.05], [-0.52, 4.48, 45.85], [-0.52, 1.71, 45.85], [-1.99, 0.34, 44.64], [-10.78, 0.33, 42.8], [-1.99, 0.33, 39.58], [-10.79, 0.34, 37.74], [-0.53, 4.48, 36.54], [-0.53, 1.72, 36.54], [-1.99, 0.34, 35.33], [-10.74, 0.34, 33.56], [-10.78, 3.1, 48.9], [-7.86, 3.1, 47.05], [-9.32, 1.72, 45.85], [-9.32, 4.48, 45.85], [-10.79, 3.1, 44.64], [-7.85, 3.1, 42.8], [-10.79, 3.1, 39.58], [-7.85, 3.11, 37.74], [-9.32, 1.73, 36.55], [-9.32, 4.48, 36.55], [-10.78, 3.1, 35.35], [-7.85, 3.11, 33.47], [-4.91, 3.1, 48.9], [-1.99, 3.1, 47.05], [-3.46, 1.72, 45.85], [-3.45, 4.48, 45.85], [-4.93, 3.1, 44.64], [-1.98, 3.1, 42.8], [-4.92, 3.1, 39.58], [-1.99, 3.11, 37.74], [-3.45, 1.72, 36.54], [-3.44, 4.48, 36.54], [-4.92, 3.1, 35.35], [-1.99, 3.11, 33.42]], "largest_force_eV_per_A": 0.072}, "notes_on_the_results": {"warnings": ["Alone, the slab of SiGe has states deep in its gap, as a face that isn't fully reconstructed does. Its bare levels, the dipole and the work may therefore be far from a real surface's, and so may the line-up where the crystals hardly bond.", "The gap is broken only by edges that were corrected afterwards, with no charge allowed to follow.", "The comparison with measurements had no search of the whole zone, and took every spin–orbit shift from r²SCAN, so it doesn't test how the edges of BiOI are found here."]}, "run_times": ["structure search with the learned potential PET-MAD and D3 (126 atoms): 256 s on 16 vCPUs (AMD EPYC).", "r²SCAN+rVV10 potentials and edges of a bulk crystal in our DFT code, 2 runs (2 to 6 atoms): 3 to 7 s each on 16 vCPUs (AMD EPYC).", "HSE06 band edges of a bulk crystal in our DFT code, 2 runs (2 to 6 atoms): 4 to 9 s each on 16 vCPUs (AMD EPYC, Intel Xeon).", "r²SCAN+rVV10 relaxation of a slab in our DFT code, 3 runs (48 to 126 atoms): 57 to 1,888 s each on 16 vCPUs (Intel Xeon).", "r²SCAN+rVV10 single point of a slab in our DFT code, 3 runs (48 to 126 atoms): 18 to 423 s each on 16 vCPUs (AMD EPYC).", "HSE06 band edges of SiGe, at listed points and over the zone, in our DFT code (2 atoms): 6 s on 16 vCPUs (AMD EPYC).", "HSE06 band edges of BiOI, at listed points and over the zone, in our DFT code (6 atoms): 17 s on 16 vCPUs (Intel Xeon).", "HSE06 band edges of BiOI over the zone, without and with spin–orbit coupling, each started from r²SCAN, in our DFT code (6 atoms): 41 s on 16 vCPUs (Intel Xeon)."]}